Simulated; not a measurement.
{"formula": "CuZnF5", "space_group": "C2/c", "property": "magnetic ground state among collinear orders", "method": {"name": "r²SCAN", "program": "dft", "known_error": "On insulators without a U in our tests, it told rightly whether a magnet has a net moment or is an antiferromagnet in 124 of 135, missed measured ordered moments by 0.4 μB on average, and gave an order to 9 of 22 that really have none. Its competing phases and elements may have used any of our builds. Put on one zero, their energies agreed within 0.13 meV per atom in nine of ten, but about one magnetic run in fifty ended in another state."}, "notes": ["The moments are spins alone, and a site's is that within a sphere whose radius is about 0.4 of its atom's shortest bond.", "A label such as F2 counts that element's sites, in the structure's order."], "caution": "Some of these results are doubtful; see the notes after them.", "values": {"magnetic_order": "antiferromagnetic", "kind_of_order_is_decided_in_this_method": true, "net_moment_μB_per_formula_unit": 0.0, "site_moments_μB": {"Cu": [1.17, -1.17], "F2": [0.11, -0.11], "F3": [0.1, -0.1]}, "list_of_orders": [{"order": "the ground state's order (spins opposed in all of the Cu–Cu pairs at 3.60 Å, half at 5.14 Å, none at 7.21 Å and half at 7.23 Å)", "energy_meV_per_magnetic_atom": -71}, {"order": "spins opposed in all of the Cu–Cu pairs at 3.60 Å, all at 5.14 Å, none at 7.21 Å and none at 7.23 Å", "energy_meV_per_magnetic_atom": -70}, {"order": "spins opposed in all of the Cu–Cu pairs at 3.60 Å, none at 5.14 Å, none at 7.21 Å and all at 7.23 Å", "energy_meV_per_magnetic_atom": -67}, {"order": "spins opposed in half of the Cu–Cu pairs at 3.60 Å, half at 5.14 Å, all at 7.21 Å and half at 7.23 Å", "energy_meV_per_magnetic_atom": -46}, {"order": "parallel spins", "energy_meV_per_magnetic_atom": 0}]}, "structure": {"cell": {"a": 8.291, "b": 6.092, "c": 7.221, "beta": 115.63}, "sites": [["Cu", "4a", 0, 0, 0], ["Zn", "4e", 0, 0.4706, 0.25], ["F", "4e", 0, 0.0938, 0.25], ["F", "8f", 0.026, 0.3019, 0.9673], ["F", "8f", 0.2468, 0.0465, 0.6349]], "relaxed_in": "r²SCAN", "starting_structure": "a guess, made by putting other elements into another crystal's structure, and relaxing or resizing it with learned potentials"}, "ground_state": {"method": "r²SCAN", "program": "dft", "energy_above_hull_meV_per_atom": 41}, "notes_on_the_results": {"notes": ["By their coarse meshes of k-points, the list's energies can be several meV off.", "Spins are opposed in all of the Cu–Cu pairs at 3.61 Å and in half at 5.15 Å. The spins form alternating (1 1 −2) layers, 3.1 Å apart. The pairs that F bridges at over 140° are Cu–F–Cu at 3.61 Å (145°), all opposed.", "This is the lowest state found from 11 collinear starts. The list's distances and energies, per Cu, are from rougher runs with fewer k-points, on the structure relaxed from parallel spins. With the two compared states relaxed and with the full k-points, this state lies 80 meV per Cu below parallel spins. The list leaves out further states, from −45 up.", "In its magnetic order, a distortion strains the crystal by up to 1.2% and shifts atoms by up to 0.09 Å, which is averaged out in the structure that is given.", "Without a U, the gap in r²SCAN of a compound with moments on an open d shell can be several times too narrow."]}}